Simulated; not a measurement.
{"property": "cleavage", "host": "BaF2", "host_structure": "fluorite-type", "plane": "(1 1 1)", "series": ["The cleavage of fluorite-type BaF2", "The cleavage of fluorite-type crystals on (1 1 1)"], "definition": "The work of separation is the energy to part the crystal at a cut, per unit area, and so is the sum of the two new faces' energies. The rigid one moves the two sides apart with no atom relaxed, and the traction is its slope with the opening. The cut is the one with the lowest relaxed work that was found in the plane's own cell, and the lowest work also counts any wider cell that was searched. Griffith's toughness is the stress intensity at which a sharp mode-I crack on this plane releases the lowest work, by anisotropic elasticity in plane strain. It is given as a range over the directions of the crack's front. It leaves out lattice trapping and plastic flow, so a ductile metal's real toughness is far higher. The z axis is the plane's normal, so a slab's upper face is (1 1 1).", "method": "r²SCAN in VASP 6.6.1 (a patched build), on 15 atoms that are 17.9 Å thick, in a cell of 4.38 × 4.38 Å at 60°, with about 12.5 Å of vacuum once they're apart. The learned potential PET-MAD ranked 5 cuts of the plane's own cell, and searched the lowest for other forms, in 40 relaxations from shakes and bursts of heat. It searched 1 doubled cell and the 2×2 one likewise, for reconstructions and stepped cuts, in 2150 more. r²SCAN then relaxed the starts that are listed, and every value and structure here is DFT's. No atom was added or removed, and a reconstruction of a longer period would be missed. Proposed forms in which a layer peels off were left out, since in a metastable crystal they begin another phase. So were clean faces on which the search's heat or hard shakes had put an atom on another element's site, or sunk one metal below another, which takes diffusion. The slab's middle, with 3 of its atoms, was held as in the crystal. The rest was relaxed on 12 k-points, and the energy is on 27 k-points, with Gaussian smearing of 0.07 eV and, where its faces differ, a dipole correction. A relaxation had that only if the slab has a gap and its two vacuum levels differ by over 1 eV. The closed cell has the same points in the plane, and its cut was opened by lengthening its third vector. All values are from plane waves to 600 eV and the PAW datasets Ba_sv_GW and F_GW_new. Stresses were corrected for the basis's Pulay stress. Moments, parallel on each face, were tried on the atoms that lose bonds, in the rigid cut and in any low slab with a gap under 0.6 eV. A magnetic state is given if it's over 4 meV lower, so where moments are just setting in, a traction can be too high by a few per cent of the peak. PBEsol and r²SCAN+rVV10 repeated the key energies, and the traction at r²SCAN's peak, as single points on its structures, strained to their own lattices, but for r²SCAN+rVV10, which is on r²SCAN's. HSE06 repeated the relaxed work on the unstrained structures and 12 k-points, with r²SCAN's change to the finer mesh added. The other functionals had the starting moments of r²SCAN's magnetic states, and tried no others. Bader's charges are from critic2. Neighbours are listed out to 3.27 Å, or to 1.22 times the nearest one's distance if that is more, and gaps are those on the k-mesh. There is no spin–orbit coupling, zero-point motion or temperature.", "known_errors": "On the cases calculated so far, the main method missed its check against published measurements, most of them taken from abstracts or at second hand: Griffith's toughness was off by 31% (0.18 MPa√m) at the median of 37 measured planes of brittle crystals, and too low in 25, and the order was right in 92% of the pairs whose measurements differ by over 30%. The plane of lowest toughness was one that is seen to cleave most readily in 36 of 47 crystals. In a sample of planes, a finer k-mesh or a thicker slab moved the work by under 1%, but by 3% where a face reconstructs deeply. Single points in a second code, our DFT code, on the same structures gave most works within 2%, and all within about 4%. With dispersion a slab still attracts its images: twice the vacuum raised such functionals' works by up to 0.013 J/m², which is 3% of a layered crystal's. A harder search of the wider cells was then added wherever a wider form competes, except in metallic elements, but such a plane may have a still lower one. The traction is that of the cut of the lowest rigid work, and on the learned potential another cut's peak is over 10% lower in 4% of planes.", "rigid_work_of_separation_J_per_m2": {"r2SCAN": 0.719, "PBEsol": 0.637, "r2SCAN+rVV10": 0.904}, "relaxed_work_of_separation_J_per_m2": {"r2SCAN": 0.692, "PBEsol": 0.612, "r2SCAN+rVV10": 0.869, "HSE06": 0.582}, "agreement_on_the_lowest_work": "The methods span 0.287 J/m², or 42% of their mean size.", "peak_traction_GPa": {"r2SCAN": 6.04, "PBEsol": 5.56, "r2SCAN+rVV10": 6.84}, "agreement_on_the_traction": "The methods span 1.28 GPa, or 21% of their mean size.", "opening_at_the_peak_r2SCAN_ang": 0.45, "Griffith_toughness_r2SCAN_MPa_sqrt_m": [0.228, 0.228], "stiffness_along_the_normal_r2SCAN_GPa": 96, "cut": {"bonds_broken_in_the_cell": "2 Ba–F of 2.68 Å, 3 F–F of 3.10 Å", "outermost_atoms": "1 F on both faces", "gap_between_its_atomic_planes_ang": 1.79, "bonds_broken_per_nm2": 30.1, "rigid_work_per_broken_bond_r2SCAN_eV": 0.15}, "perfect_crystal_r2SCAN": {"space_group": "Fm-3m (225)", "conventional_cell_to_which_the_indices_refer": {"a_ang": 6.194}, "gap_eV": 7.41, "atoms": [{"element": "F", "neighbours_ang": "4 Ba at 2.682, 6 F at 3.097", "bader_charge_e": -0.86}, {"element": "Ba", "neighbours_ang": "8 F at 2.682", "bader_charge_e": 1.71}]}, "rigid_opening_r2SCAN": {"columns": ["opening_ang", "energy_J_per_m2", "traction_GPa", "gap_eV"], "rows": ["0 | 0.0 | 0.0 | 7.41", "0.15 | 0.035 | 4.17 | 7.34", "0.3 | 0.11 | 5.77 | 7.25", "0.45 | 0.2 | 6.04 | 7.16", "0.6 | 0.287 | 5.64 | 7.08", "0.8 | 0.391 | 4.77 | 6.99", "1.05 | 0.493 | 3.46 | 6.89", "1.4 | 0.589 | 2.1 | 6.8", "1.9 | 0.662 | 0.94 | 6.73", "2.6 | 0.702 | 0.29 | 6.72", "3.6 | 0.716 | 0.15 | 6.8", "apart | 0.719 | – | 7.0"]}, "starts_on_the_coarser_mesh_r2SCAN": [{"start": "the rigid cut", "work_J_per_m2": 0.69, "ended": "as the one given"}, {"start": "a shake of the best", "work_J_per_m2": 0.69}], "relaxed_slab_r2SCAN": {"slab_gap_eV": 7.01, "ionisation_energy_of_the_highest_filled_level_which_may_be_a_surface_state_eV": 7.64, "outermost_atoms_of_either_face": [{"element": "F", "depth_ang": 0.0, "moved_outwards_ang": -0.11, "moved_sideways_ang": 0.0, "neighbours_ang": "3 Ba at 2.653, 3 F at 3.052", "bader_charge_e": -0.86}, {"element": "Ba", "depth_ang": 0.8, "moved_outwards_ang": -0.02, "moved_sideways_ang": 0.0, "neighbours_ang": "4 F at 2.651, 3 F at 2.686", "bader_charge_e": 1.72}, {"element": "F", "depth_ang": 1.71, "moved_outwards_ang": -0.03, "moved_sideways_ang": 0.0, "neighbours_ang": "1 Ba at 2.651, 3 Ba at 2.686, 3 F at 3.052, 3 F at 3.070", "bader_charge_e": -0.86}], "structure": {"cell_ang": [[4.38, 0.0, 0.0], [2.19, 3.793, 0.0], [0.0, 0.0, 28.6]], "atoms_ang": ["F 0.000 0.000 6.359", "Ba 2.190 1.264 7.161", "F -2.190 -1.264 8.067", "F 2.190 1.264 9.808", "Ba 4.380 2.529 10.718", "F 0.000 0.000 11.613", "F 4.380 2.529 13.403", "Ba 6.570 3.793 14.297", "F 2.190 1.264 15.191", "F 6.570 3.793 16.981", "Ba 8.760 5.058 17.875", "F 4.380 2.529 18.786", "F 8.760 5.058 20.526", "Ba 10.950 6.322 21.433", "F 6.570 3.793 22.235"]}}, "run_times": ["r²SCAN relaxation of the crystal, in VASP (3 atoms): 126 s on 16 vCPUs (AMD EPYC).", "a search of cuts and their faces on the learned potential PET-MAD (15 atoms): 131 s on 16 vCPUs (AMD EPYC).", "r²SCAN relaxation of a slab, in VASP (15 atoms): 253 s on 16 vCPUs (AMD EPYC).", "r²SCAN relaxation of a slab, from a shake, in VASP (15 atoms): 472 s on 16 vCPUs (AMD EPYC).", "r²SCAN single point of the closed cell, in VASP, 2 runs (15 atoms): 66 to 95 s each on 16 vCPUs (AMD EPYC, Intel Xeon).", "r²SCAN single point of a slab, in VASP, 3 runs (15 atoms): 140 to 274 s each on 16 vCPUs (AMD EPYC, Intel Xeon).", "r²SCAN single point of a partly opened cut, in VASP, 10 runs (15 atoms): 101 to 217 s each on 16 vCPUs (AMD EPYC).", "PBEsol relaxation of the crystal, in VASP (3 atoms): 22 s on 16 vCPUs (Intel Xeon).", "PBEsol single point of the closed cell, in VASP (15 atoms): 82 s on 16 vCPUs (AMD EPYC).", "PBEsol single point of a slab, in VASP, 2 runs (15 atoms): 91 to 93 s each on 16 vCPUs (AMD EPYC).", "PBEsol single point of a partly opened cut, in VASP (15 atoms): 73 s on 16 vCPUs (AMD EPYC).", "r²SCAN+rVV10 single point of the closed cell, in VASP (15 atoms): 189 s on 16 vCPUs (AMD EPYC).", "r²SCAN+rVV10 single point of a slab, in VASP, 2 runs (15 atoms): 126 to 188 s each on 16 vCPUs (AMD EPYC).", "r²SCAN+rVV10 single point of a partly opened cut, in VASP (15 atoms): 269 s on 16 vCPUs (AMD EPYC).", "HSE06 single point of the closed cell, in VASP (15 atoms): 794 s on 32 vCPUs (AMD EPYC).", "HSE06 single point of a slab, in VASP (15 atoms): 579 s on 32 vCPUs (Intel Xeon).", "a search of faces in a wider cell on the learned potential PET-MAD, 4 runs (30 to 60 atoms): 680 to 4,303 s each on 16 vCPUs (AMD EPYC, Intel Xeon).", "r²SCAN phonons and stiffness of the unstrained crystal, in VASP (24 atoms): 482 s on 32 vCPUs (AMD EPYC)."]}